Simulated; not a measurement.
{"material": "amorphous Si₁₇Ge₁₀Se₇₃", "family": "chalcogenide glasses", "design": {"Ge": 10, "As": 0, "Sb": 0, "Si": 17, "Ga": 0, "chalcogens": {"Se": 100}}, "nominal_atomic_percent": {"Si": 17, "Ge": 10, "Se": 73.0}, "method": "One small cell of this glass, which a learned potential quenched from the melt. r²SCAN-D3 in the DFT code relaxed the atoms without spin, in a cell whose volume the potential had set, and HSE06 was run on the result. A gap lies between a cell's highest filled and lowest empty levels at Γ. The gap without tail states leaves about four orbitals per hundred atoms out of each band. The formation energy is from the elements' crystals, with no correction. The quench is many orders of magnitude faster than any real melt's, and the glass has no hydrogen or pores, so a deposited film may be denser or lighter. This composition may crystallise or unmix when it is really melted. In tests r²SCAN-D3 lowered the potential's resting cells by 20 to 75 meV/atom, so the potential's structures are approximate.", "check_against_measurements": "None of these values has been checked against measurements.", "atoms_in_the_cell": {"Ge": 8, "Se": 59, "Si": 14}, "shows_crystalline_order": false, "formation_energy_ev_per_atom": -0.251, "r2scan_gap_ev": 1.306, "r2scan_gap_without_tail_states_ev": 1.991, "hse06_gap_ev": 1.983, "hse06_gap_without_tail_states_ev": 2.655, "relaxation": {"converged": true, "steps": 18, "energy_change_ev": -1.306, "largest_force_left_ev_per_angstrom": 0.052}, "structure_from_the_learned_potential": {"cubic_cell_side_angstrom": 13.978, "positions_angstrom": {"Ge": [[2.569, 4.338, 8.566], [7.504, 2.486, 10.78], [12.106, 6.962, 10.019], [12.976, 8.662, 2.481], [0.258, 2.769, 3.22], [9.216, 0.097, 11.864], [7.163, 6.377, 0.17], [1.089, 2.682, 10.567]], "Se": [[12.267, 6.723, 3.701], [10.505, 10.795, 7.117], [1.357, 8.766, 2.335], [3.052, 4.008, 10.849], [4.978, 1.874, 1.224], [5.771, 4.895, 12.973], [11.163, 9.059, 10.584], [6.449, 12.629, 2.146], [1.436, 8.978, 6.054], [7.884, 9.254, 2.063], [9.953, 1.669, 13.485], [0.602, 11.133, 9.03], [9.246, 1.246, 9.785], [5.718, 0.946, 11.136], [11.352, 13.518, 4.792], [9.497, 2.45, 3.69], [11.735, 5.101, 0.324], [12.595, 13.249, 11.678], [8.941, 7.246, 12.845], [12.726, 1.524, 1.892], [6.97, 13.359, 12.352], [1.436, 5.663, 4.395], [4.106, 10.054, 8.353], [7.247, 11.92, 8.762], [3.783, 5.649, 4.184], [10.543, 12.128, 11.88], [2.737, 1.212, 1.447], [6.55, 5.708, 6.23], [10.392, 0.435, 6.788], [9.728, 4.102, 7.105], [4.003, 6.518, 13.315], [2.313, 1.682, 3.701], [10.173, 7.549, 4.436], [9.514, 10.809, 2.851], [0.307, 3.63, 8.523], [12.114, 7.305, 7.682], [2.352, 12.018, 3.899], [5.456, 7.955, 0.565], [12.911, 2.991, 5.161], [0.877, 0.149, 6.661], [2.047, 0.46, 10.296], [3.826, 3.054, 7.027], [12.461, 0.075, 9.459], [7.965, 5.507, 2.208], [7.012, 1.939, 6.514], [10.911, 4.998, 10.557], [8.195, 3.206, 12.981], [12.764, 10.572, 3.883], [6.81, 10.471, 5.649], [6.003, 0.781, 3.024], [8.768, 12.77, 1.799], [3.159, 6.475, 7.818], [13.53, 2.862, 12.383], [8.384, 8.241, 8.232], [0.861, 4.847, 2.273], [4.555, 13.462, 6.593], [6.75, 4.382, 9.56], [0.003, 6.562, 11.387], [12.01, 8.876, 0.303]], "Si": [[10.581, 7.099, 0.471], [12.551, 4.94, 12.141], [2.136, 10.708, 7.389], [0.604, 13.432, 8.834], [7.472, 3.985, 7.422], [4.335, 5.172, 6.355], [9.22, 7.406, 2.369], [2.478, 12.593, 6.116], [10.572, 8.874, 8.382], [11.618, 1.616, 3.876], [8.27, 10.37, 7.422], [5.545, 11.493, 7.279], [9.205, 2.209, 5.947], [1.028, 10.157, 4.117]]}}, "structure_relaxed_by_dft": {"cubic_cell_side_angstrom": 13.978, "positions_angstrom": {"Ge": [[2.642, 4.146, 8.444], [7.341, 2.625, 10.719], [12.282, 6.977, 10.1], [13.002, 8.598, 2.514], [0.519, 2.968, 2.946], [8.985, 0.153, 11.763], [7.027, 6.377, 0.214], [1.149, 2.538, 10.598]], "Se": [[12.459, 6.481, 3.534], [10.253, 10.713, 7.291], [1.355, 9.025, 2.249], [3.253, 3.676, 10.692], [5.625, 2.226, 1.696], [5.711, 4.648, 13.159], [11.33, 9.061, 10.724], [6.038, 12.517, 2.094], [1.591, 8.982, 6.011], [7.742, 8.797, 2.714], [10.059, 1.767, 13.134], [0.248, 11.136, 8.897], [8.849, 1.194, 9.633], [5.491, 1.239, 11.299], [11.459, 13.706, 4.548], [9.764, 2.79, 3.548], [11.73, 5.038, 0.314], [12.344, 13.334, 11.596], [8.867, 7.321, 12.944], [12.889, 1.668, 1.709], [6.793, 13.645, 12.538], [1.698, 5.848, 4.257], [3.795, 10.185, 8.779], [7.077, 11.658, 9.049], [4.061, 5.854, 4.076], [10.313, 12.178, 11.642], [3.413, 1.66, 1.259], [6.606, 5.903, 6.259], [10.66, 0.713, 6.537], [9.773, 4.204, 7.138], [4.135, 6.432, 12.723], [2.508, 1.824, 3.438], [10.413, 7.24, 4.451], [9.072, 10.749, 2.998], [0.364, 3.476, 8.572], [12.242, 7.439, 7.767], [2.144, 12.149, 3.996], [5.191, 7.867, 0.356], [13.27, 3.089, 4.969], [0.966, 0.263, 6.819], [1.782, 0.214, 10.573], [3.89, 3.064, 6.744], [12.331, 0.294, 9.403], [7.684, 5.433, 2.286], [7.109, 2.145, 6.222], [11.077, 4.985, 10.541], [8.381, 3.422, 12.74], [12.644, 10.372, 4.058], [6.527, 10.023, 6.02], [6.131, 0.531, 3.268], [8.215, 12.097, 1.316], [3.121, 6.344, 7.765], [13.711, 2.84, 12.48], [8.465, 8.035, 8.594], [1.048, 5.157, 2.13], [4.593, 13.245, 6.684], [6.665, 4.479, 9.428], [0.148, 6.502, 11.504], [11.84, 8.906, 0.455]], "Si": [[10.524, 7.024, 0.514], [12.647, 4.869, 12.183], [1.992, 10.679, 7.479], [0.416, 13.425, 8.886], [7.506, 4.103, 7.335], [4.417, 5.231, 6.216], [9.248, 7.094, 2.509], [2.444, 12.593, 6.224], [10.601, 8.85, 8.556], [11.838, 1.811, 3.714], [8.072, 10.1, 7.699], [5.39, 11.285, 7.569], [9.338, 2.432, 5.751], [0.959, 10.208, 4.168]]}}, "run_times": ["a learned potential's quench at 0.5 K/ps in LAMMPS, 4 melts to a run, 4 runs (400 atoms): 4,267 to 4,339 s each on 4 vCPUs (AMD EPYC).", "a learned potential's quench of 6 small cells in LAMMPS (81 atoms): 196 s on 4 vCPUs (AMD EPYC).", "r²SCAN-D3 relaxation, 6 runs (78 to 81 atoms): 252 to 1,234 s each on 16 vCPUs (AMD EPYC, Intel Xeon).", "r²SCAN-D3 single point, 6 runs (78 to 81 atoms): 9 to 31 s each on 16 vCPUs (AMD EPYC, Intel Xeon).", "HSE06 single point, 6 runs (78 to 81 atoms): 28 to 78 s each on 16 vCPUs (AMD EPYC, Intel Xeon)."]}